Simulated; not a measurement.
{"formula": "CsGe2Cl5", "space_group": "I4/mcm", "property": "Bader charges", "method": {"name": "r²SCAN+rVV10, with Bader's analysis of the density", "program": "our DFT code", "known_error": "In our tests on over 100 crystals, our DFT code's and VASP's mean charges of an element differed by 0.01 e in the median, and by about 0.3 e at most, in perchlorates, where our DFT code's match a calculation with all the electrons."}, "notes": ["A Bader charge is not an oxidation state: in a salt it's usually smaller, and in an alloy it also counts how the atoms share the space.", "Our own script averages the atoms' charges, and gives any maximum of the density on a bond between two like atoms of a non-metal or metalloid to those atoms.", "The remaining notes are on the crystal's structure and ground state.", "The gap of a halide in r²SCAN+rVV10 is typically 25 to 35% too narrow, by our tests."], "caution": "The crystal's structure or ground state is in some doubt; see the notes after the results.", "values": {"mean_charges_e": {"Cs": 0.87, "Ge": 1.17, "Cl": -0.64}, "mean_basin_volumes_Å3": {"Cs": 35.8, "Ge": 18.7, "Cl": 30.8}}, "structure": {"cell": {"a": 7.999, "c": 14.346}, "sites": [["Cs", "4a", 0, 0, 0.25], ["Ge", "8h", 0.2094, 0.7094, 0], ["Cl", "4c", 0, 0, 0], ["Cl", "16l", 0.1568, 0.6568, 0.3773]], "relaxed_in": "r²SCAN+rVV10", "starting_structure": "a guess, made by putting other elements into another crystal's structure, and relaxing or resizing it with learned potentials"}, "ground_state": {"method": "r²SCAN+rVV10", "program": "our DFT code", "energy_above_hull_meV_per_atom": 15, "magnetic_order": "none"}, "notes_on_the_results": {"notes": ["The remaining notes are on the crystal's structure and ground state.", "Learned potentials relaxed some other structures of this formula and put them higher, and DFT didn't calculate them, so one may still be lower."]}, "run_times": {"this_property": ["Our DFT code, r²SCAN+rVV10 single point with Bader charges (16 atoms, 5×5×5 k-mesh): 60 s on 4 vCPUs (Intel Xeon)."]}}